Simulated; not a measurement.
{"reaction": "Ir(EtCp)(CO) + CH4 → IrH(EtCp)(CH3)(CO)", "what": "Oxidative addition in the gas: the metal inserts into the C–H bond of CH4.", "abbreviations": {"EtCp": "ethylcyclopentadienyl, C7H9"}, "about": "One reaction of two uncharged molecules in the gas. The first is a precursor for atomic layer or chemical vapour deposition, a fragment of one or the product of its earlier exchanges, and the other a co-reactant, etchant, by-product or radical that it may meet. Such reactions run where doses overlap, and are only analogues of those on a surface. The reaction was listed by rule, so the same pair may react faster in another way, and its molecules may never have been made. Each is taken as a monomer, though some, such as BH3 and many of Al's, dimerise. Formulas show which atoms are joined, and no multiple bonds.", "method": {"program": "PySCF 2.15.1, in Gaussian basis sets with density fitting. Elements beyond Kr have scalar-relativistic core potentials, and lighter ones no relativity.", "search": "The learned potential OrbMol-v2 searched each molecule's shapes, conformers and spins. It sought the path from random guesses with the bonds half made, and by drawing the free molecules together, and followed each saddle down on both sides. Isomers of one complex are taken to interconvert freely.", "structures": "The lowest few forms of each molecule and the lowest path's saddles were relaxed in ωB97X-D3(BJ), in def2-TZVP with def2-SVP on C and H. So were that path's intermediates, and the reactants' complex and the deepest one where the potential binds them by over 34 kJ/mol, in one whole spin. That functional also gave the harmonic vibrations (by finite differences), the dipoles, the Mayer bond orders and the Hirshfeld charges, whose free atoms are spherical, spin-restricted Hartree–Fock ones.", "energies": "Single points on those structures in def2-TZVPD, with no counterpoise correction. ωB97M-V is the main method, and each molecule has the spin that is lowest in it. Open shells are unrestricted, and so is a singlet saddle, pair's complex or molecule with a partly filled d shell, where ωB97X-D3(BJ) finds that lower. Those states were tested for stability only in that functional, from which the others start. The d⁰ molecules of Cr, Ru and Os were tested too, unless a doubt says otherwise, but are taken as open shells only where all four functionals prefer that by 8 kJ/mol or more, since exact exchange favours it. Other singlet molecules are restricted and untested. r²SCAN has no exact exchange, and usually puts barriers too low. Spin–orbit coupling is left out, but for the levels of free O, OH and halogen atoms, which are from separate first-order PBE0 runs in our DFT code.", "thermal_terms": "Ideal gases at 1 bar, of rigid rotors with unscaled harmonic vibrations, each in one conformer. The entropy of modes under about 100 cm⁻¹ is damped by Grimme's formula. All the methods share these terms.", "rates": "Transition-state theory from the free reactants over each saddle, with Eckart's tunnelling. That is in series with their meeting, as hard spheres 5 Å across, and with the products' parting, by detailed balance with such a meeting (or for a single product, with its falling apart at kT/h). They're forward rates, in the limit of high pressure, with any complex in a steady state. An error of 10 kJ/mol changes one eightfold at 300 °C. The shared entropies' error can be tenfold too, and isn't in the spread."}, "known_errors": ["Against measurements on small molecules, ωB97M-V missed three of our five marks. Its reaction enthalpies are off by 7 kJ/mol on average (8%) in 27 cases with no transition metal, which passed, and by 20 (24%) in 14 with one, which missed. Its 16 rates of abstraction are off threefold on average, which passed. Its 12 other rates are off twentyfold, and their changes between like cases by 106%, which missed. The worst are its only two of transition metals: Ti(NMe2)4 with NH3 is ten million times too slow, for no known reason, and Fe(CO)4 with H2, which changes spin, 20,000 times too fast. Its 20 activation energies are off by 7 kJ/mol (42%), which missed. In that order CCSD(T), which lacks that Ti case, is off by 6%, 16%, elevenfold, eightfold and 21%. Four more cases have no calculated rate. Nearly all the rates are of silanes and germanes, and none is of Mo, W, Ru, Rh or Ir, nor of an exchange between centres, a silylation, an addition to an oxo or a transfer of O.", "In 47 random cases with a rate, most of them small, a separate search from other random starts gave one over ten times higher in 1 (2%), by 300,000 times, and over ten times lower in 2.", "DFT refines only the potential's lowest saddle for a stage, unless that fails. "], "molecules": {"Ir(EtCp)(CO)": {"spin": "triplet", "other_spins_over_it_kJ_mol": {"singlet, as one determinant that mixes spins (⟨S²⟩ is 0.46 in ωB97M-V), so the pure spin's gap can be twice this": {"ωB97M-V": 6.8, "PW6B95-D3(BJ)": 3.1, "PBE0-D3(BJ)": 6.2, "r²SCAN-D4": 9.1}}, "charges_e": ["Ir +0.02"], "dipole_D": 3.22, "symmetry_number": 1}, "CH4": {"spin": "singlet", "reacting_bonds": ["C–H 1.10 Å, order 1.00"], "dipole_D": 0.0, "symmetry_number": 12}, "IrH(EtCp)(CH3)(CO)": {"spin": "singlet", "reacting_bonds": ["Ir–C 2.10 Å, order 0.91", "Ir–H 1.58 Å, order 0.88"], "charges_e": ["Ir +0.13"], "dipole_D": 3.36, "symmetry_number": 1}}, "the_parted_bond_in_the_product": "C–H 2.40 Å, order 0.03", "reaction_enthalpy_at_298_K_kJ_mol": {"ωB97M-V": -162.2, "PW6B95-D3(BJ)": -151.0, "PBE0-D3(BJ)": -159.2, "r²SCAN-D4": -154.1, "range": "11.2 kJ/mol, 7% of their mean size", "signs": "agree"}, "of_which_zero_point_kJ_mol": 7.6, "reaction_entropy_at_298_K_J_mol_K": -167.0, "ωB97M-V_reaction_free_energy_at_1_bar_kJ_mol": {"100 °C": -100.0, "200 °C": -83.7, "300 °C": -67.5, "400 °C": -51.7}, "paths": [{"whole_spin": "singlet", "tries": 208, "path": "The lowest found. A lower one may exist.", "stages": [{"no_barrier": "On the potential the free reactants can fall together into an intermediate with both the old and the new bonds with no barrier. ωB97X-D3(BJ) single points at 21 places on that approach, from +16 to -69 kJ/mol over those molecules in their lowest spins, show none over 4 kJ/mol, though one between two of them wouldn't show, and that functional and basis tend to bind more than ωB97M-V does."}, {"no_saddle_in_DFT": "The potential has one between an intermediate with both the old and the new bonds and the product. DFT converged no saddle from it.", "electronic_energy_of_the_potentials_saddle_over_the_free_reactants_kJ_mol": {"ωB97M-V": -64.9, "PW6B95-D3(BJ)": -60.1, "PBE0-D3(BJ)": -65.6, "r²SCAN-D4": -55.2, "range": "10.4 kJ/mol, 17% of their mean size", "signs": "agree"}}]}, {"whole_spin": "triplet", "tries": 160, "path": "The lowest found. A lower one may exist.", "stages": [{"saddle_between": "the reactants' complex and the product, by descents on the potential, whose saddle is like this one", "imaginary_mode_cm-1": "914i", "enthalpy_over_the_free_reactants_at_298_K_kJ_mol": {"ωB97M-V": 144.0, "PW6B95-D3(BJ)": 145.9, "PBE0-D3(BJ)": 134.0, "r²SCAN-D4": 126.3, "range": "19.6 kJ/mol, 14% of their mean size", "signs": "agree"}, "of_which_zero_point_kJ_mol": -9.7, "entropy_at_298_K_J_mol_K": -126.8, "parting": ["C–H 1.58 Å, order 0.36"], "forming": ["Ir–C 2.23 Å, order 0.56", "Ir–H 1.60 Å, order 0.63"], "charge_on_the_first_reactants_atoms_e": 0.0, "spin_on_them": 1.79, "structure_Å": "Ir 0.00 0.00 0.00; C 2.65 0.32 2.66; H 2.88 -0.76 2.65; H 1.57 0.43 2.84; H 3.19 0.76 3.52; C 3.06 1.00 1.36; H 2.85 2.08 1.41; H 4.15 0.91 1.21; C 2.38 0.44 0.13; C 2.10 1.18 -1.07; H 2.18 2.26 -1.17; C 1.49 0.30 -1.99; H 1.11 0.56 -2.98; C 1.51 -1.03 -1.44; H 1.20 -1.94 -1.95; C 2.09 -0.94 -0.14; H 2.30 -1.77 0.53; C -0.84 1.62 0.49; O -1.44 2.52 0.90; C -0.87 -1.98 0.54; H -0.50 -0.68 1.36; H -1.54 -2.00 -0.34; H -1.49 -2.18 1.43; H -0.10 -2.75 0.46"}]}], "rates": {"whole_spin": "singlet", "no_saddle": "The methods enter only by the reaction's free energy, so their agreement says nothing of the rate's error.", "°C": [100, 200, 300, 400], "log10_rate_constant_cm3_per_molecule_and_s": {"hard spheres": [-9.2, -9.2, -9.2, -9.1]}, "ωB97M-V_log10_chance_per_collision": [0.0, 0.0, 0.0, 0.0], "ωB97M-V_limited_at_300_°C_by": "the reactants' meeting, so this is only a ceiling, and the need to line up can make the real rate far lower"}, "doubts": ["A single product has to lose its energy in collisions, so at a reactor's low pressure the rate can be far lower, or the product may fall apart in another way.", "An open 5d shell has strong spin–orbit coupling, which is left out, and can move these energies by tens of kJ/mol.", "Some of these results are doubtful; see the notes after them."], "notes_on_the_results": {"doubts": ["A stage of the singlet path has no saddle in DFT, and its rate takes that stage to be no bottleneck.", "The rate is the singlet path's, which the reactants in their lowest spins can reach only by a change of spin. That crossing wasn't calculated, and can make it far slower.", "The triplet path, which the reactants enter with no crossing, gives a log10 rate constant of -25.8 at 300 °C in ωB97M-V, which is what would remain if they never crossed on the way in."]}, "run_times": ["search over shapes, conformers and spins, with the learned potential OrbMol-v2, 3 runs (5 to 24 atoms): 9 to 243 s each on 4 vCPUs (AMD EPYC, Intel Xeon).", "ωB97X-D3(BJ) relaxations and vibrations, and single points in four functionals, in PySCF (19 atoms): 2,675 s on 16 vCPUs (AMD EPYC).", "ωB97X-D3(BJ) relaxations and vibrations, and single points in four functionals, in PySCF (5 atoms): 15 s on 4 vCPUs (AMD EPYC).", "ωB97X-D3(BJ) relaxations and vibrations, and single points in four functionals, in PySCF (24 atoms): 5,158 s on 8 vCPUs (AMD EPYC).", "search for a reaction's path, with the learned potential OrbMol-v2, 4 runs (24 atoms): 748 to 1,534 s each on 16 vCPUs (AMD EPYC).", "ωB97X-D3(BJ) single points along a path, in PySCF (24 atoms): 976 s on 8 vCPUs (AMD EPYC).", "ωB97X-D3(BJ) saddle search and vibrations, and single points in four functionals, in PySCF, 2 runs (24 atoms): 5,208 to 11,755 s each on 8 vCPUs (AMD EPYC, Intel Xeon)."]}